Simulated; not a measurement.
{"formula": "CmSiS3", "space_group": "P2_1/c", "property": "magnetic ordering temperature, exchange couplings and magnons", "method": {"name": "r²SCAN fit to collinear orders' energies, with a classical Monte Carlo", "program": "The DFT code and UppASD 6.0.2", "known_error": "Our tests had too few crystals with such spins to give its error."}, "notes": ["These values belong to the calculated collinear order, which may well not be the real one, and another order would have others.", "The couplings are from the energies of collinear orders, with the relaxed crystal held. 27 runs were made, in cells of up to 40 atoms. The k-meshes have 12 to 24 points.", "The Curie–Weiss temperature is much rougher than an ordering temperature, and can have the wrong sign where couplings compete.", "With the same couplings, quantum spins S would have mean-field and Curie–Weiss temperatures (S + 1)/S times as large as these classical ones.", "The remaining notes are on the crystal's structure and ground state.", "Nearly all the compounds of Cm from which the hull is built are copies of like elements' compounds, so a missing competing phase is likelier than usual.", "The gap in r²SCAN is typically 20 to 30% too narrow, by our tests.", "With spin–orbit coupling a gap in r²SCAN is usually too narrow, so it needn't be nearer the real one than the gap without.", "r²SCAN can choose the wrong magnetic order, or give one to a crystal that really has none."], "caution": "The crystal's structure or ground state is in some doubt; see the notes after the results.", "structure": {"cell": {"a": 6.568, "b": 7.37, "c": 10.994, "beta": 123.88}, "sites": [["Cm", "4e", 0.2124, 0.1262, 0.253], ["Si", "4e", 0.147, 0.6045, 0.0677], ["S", "4e", 0.0665, 0.1802, 0.9282], ["S", "4e", 0.2871, 0.6868, 0.9434], ["S", "4e", 0.4124, 0.0175, 0.7689]], "relaxed_in": "r²SCAN", "starting_structure": "a guess, made by putting other elements into another crystal's structure, with its cell estimated from like compounds, by learned potentials and a fit to DFT's volumes"}, "values": {"curie_temperature_K": null}, "ground_state": {"method": "r²SCAN", "program": "dft", "energy_above_hull_meV_per_atom": 20, "magnetic_order": "ferromagnetic", "kind_of_order_is_decided_in_this_method": false}, "notes_on_the_results": {"notes": ["Because of the f moments of Cm, none of the figures below is given as a value.", "They are fitted to E = −Σ J e·e over pairs of unit vectors, so a positive J favours parallel spins. There are 16 couplings, out to 9.2 Å, which take in those of longer bonds. Of the couplings, 5 are too small to tell from none, and taken as none. The fit has no separate term for 2 bonds within that reach, the shortest at 8.49 Å, so their couplings are either missing or taken in by others. The fit misses the energies by 0.01 meV per spin, where those energies span 0.71 meV per spin. The spins are Cm 7.0 μB, by the orders' net moments. Spin–orbit coupling is left out, and the functional describes the f moments of Cm badly, so what follows may be far from the truth.", "The chief couplings in meV, each with the first atom's number of such neighbours: Cm–Cm +0.14 (2 at 4.60 Å), +0.14 (1 at 4.94 Å), +0.17 (1 at 4.99 Å), −0.05 (2 at 5.30 Å), +0.03 (2 at 5.79 Å), +0.12 (2 at 6.04 Å), +0.09 (2 at 6.57 Å), −0.06 (1 at 7.20 Å), −0.18 (1 at 7.59 Å), −0.02 (2 at 9.14 Å), −0.03 (1 at 9.19 Å).", "All of one atom's couplings add up to: Cm +0.65 meV.", "Cooled in UppASD, the model ends in a spiral with a period of about 25 Å, 0.03 meV per spin below this order. That gain is 9.2% of the cooled state's energy. In that state the Cm–Cm pairs at 6.57 Å that are parallel in this order have a mean cosine of +0.42, and the Cm–Cm pairs at 7.59 Å that are parallel in this order have a mean cosine of −0.28.", "In a classical Monte Carlo (UppASD) the cooled state orders at 1.4 K, against 2.7 K in mean field. That state isn't the collinear order that was calculated. The Curie–Weiss temperature is +2.5 K for these classical spins.", "The remaining notes are on the crystal's structure and ground state.", "The magnetic order is undecided, since the lowest states are too close to rank with confidence.", "The gap depends on the order: in r²SCAN and on the same k-points, another state, with opposed spins and no net moment, has a gap that is 0.12 eV wider."]}, "run_times": {"this_property": ["r²SCAN single point, 24 runs (spin-polarised): from 33 s to 1.9 min (both of those: 40 atoms, 12 k-points) on 16 vCPUs (Intel Xeon), summing to 24 min.", "r²SCAN single point, 3 runs (20 atoms, 24 k-points, spin-polarised): 2.2 to 2.4 min each on 4 vCPUs (Intel Xeon), summing to 7.0 min.", "UppASD, classical Heisenberg Monte Carlo temperature scan with the model's ground state (4 spins and 34 couplings per cell, supercells of some thousands of spins): 27 s on 16 vCPUs (AMD EPYC).", "Together these used 6.9 vCPU-hours."]}}